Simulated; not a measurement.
{"formula": "Ba2SnSe2S2", "space_group": "P2_1/m", "property": "orbital make-up of the electronic states", "method": {"name": "r²SCAN+rVV10, with Löwdin's projections of the states", "program": "our DFT code", "known_error": "In our tests on 61 crystals, our DFT code and VASP agreed within 0.05 eV on a centre and 1 point on a share nine times in ten, but another choice of orbitals often changes a share by 10 to 60% of itself, and typically moves a centre by 0.1 eV, or by 0.3 for an early metal's d and 0.7 for a metal's p."}, "notes": ["Our DFT code projects the states on free atoms' orbitals, made orthogonal by Löwdin's method, and our own script averages over energy, so counts and shares are approximate.", "A shell's centre is the mean energy of the middle 80% of its filled states, over all its element's atoms, and its marks are the means around their 10% and 90% points. Its count includes its share of the bonds, so a formally empty shell has one too.", "Energies are from the valence-band top, and states are counted down to −17 eV. A shell may have gaps between its marks, so its centre is a mean and needn't be a level. Weight in a distant band can pull a mark far out, and the centre too.", "The shares of the highest filled and the lowest empty state are means over any states that are degenerate with them. Those within 0.3 eV can differ, since a flatter band nearby can outweigh that state.", "The rest of the states lies in shells that aren't named, such as most elements' outer s, or in no orbital, as between the atoms. Most metals' empty p shells aren't projected on, so their neighbours' counts and shares take in part of that weight.", "The empty d shell of Ba is projected on for the shares, and not for the counts.", "The d shell of Ba is wide enough to take in part of the neighbours' states, so its weight in the filled states can be too high.", "These states are calculated without spin–orbit coupling, which would split Ba 5p, Se 4p and Sn 5p.", "The remaining notes are on the crystal's structure and ground state.", "The gap in r²SCAN+rVV10 is typically 20 to 30% too narrow, by our tests."], "structure": {"cell": {"a": 7.283, "b": 6.977, "c": 8.894, "beta": 108.18}, "sites": [["Ba", "2e", 0.2187, 0.25, 0.0555], ["Ba", "2e", 0.2428, 0.25, 0.5591], ["Sn", "2e", 0.7717, 0.25, 0.197], ["Se", "2e", 0.587, 0.25, 0.3917], ["Se", "2e", 0.5947, 0.25, 0.906], ["S", "4f", 0.0025, 0.0096, 0.7434]], "relaxed_in": "r²SCAN+rVV10", "starting_structure": "a guess, made by putting other elements into another crystal's structure, and relaxing or resizing it with learned potentials"}, "values": {"filled_shells": {"Ba 5p": {"electrons_per_atom": 6.0, "centre_eV": -12.39, "lower_mark_eV": -13.1, "upper_mark_eV": -11.5}, "Sn 5s": {"electrons_per_atom": 1.2, "centre_eV": -8.21, "lower_mark_eV": -13.5, "upper_mark_eV": -6.2}, "Sn 5p": {"electrons_per_atom": 2.2, "centre_eV": null, "lower_mark_eV": null, "upper_mark_eV": -2.6}, "Se 4p": {"electrons_per_atom": 5.0, "centre_eV": -1.52, "lower_mark_eV": -3.8, "upper_mark_eV": -0.6}, "S 3p": {"electrons_per_atom": 5.0, "centre_eV": -1.94, "lower_mark_eV": -4.0, "upper_mark_eV": -0.8}}, "shares_within_0.3_eV_of_the_valence_band_top_percent": {"Se 4p": 62, "S 3p": 35, "Ba 5d": 1, "the rest": 2}, "shares_within_0.3_eV_of_the_conduction_band_bottom_percent": {"Se 4p": 28, "Sn 5s": 26, "S 3p": 12, "Ba 5d": 12, "Sn 5p": 4, "the rest": 17}, "shares_of_the_highest_filled_state_percent": {"Se 4p": 63, "S 3p": 35, "the rest": 2}, "shares_of_the_lowest_empty_state_percent": {"Se 4p": 26, "Sn 5s": 24, "S 3p": 13, "Ba 5d": 5, "Sn 5p": 3, "the rest": 29}}, "ground_state": {"method": "r²SCAN+rVV10", "program": "our DFT code", "energy_above_hull_meV_per_atom": 0, "magnetic_order": "none"}, "notes_on_the_results": {"notes": ["Part of Sn 5p lies far down, among the s bands, which pull its lower mark down to −12.5 eV, and can pull its centre too, which comes out at −5.45 eV, so neither is given as a value.", "The highest energy at which Ba 5p holds most of the states is −11.84 eV, with no empty range between that and the next filled states."]}, "run_times": {"this_property": ["Our DFT code, r²SCAN+rVV10 single point with density of states, 2 runs (14 atoms, 48 k-points, 448-point k-mesh for the density of states): 38 to 39 s each on 16 vCPUs (AMD EPYC).", "Of these, the runs added for the analysis of the shells (methods run: r²SCAN+rVV10) used 10 vCPU-minutes.", "Of these, the runs added for the analysis of the band edges (methods run: r²SCAN+rVV10) used 10 vCPU-minutes.", "A calculation may also rest on runs that weren't added for it."]}}